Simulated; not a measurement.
{"material": "P6₃/mmc Zr(0001) on P-3m1 GeSb₄Te₇(0001)", "family": "metals on semiconductors and insulators", "design": {"substrate": "GeSb4Te7", "film": "Zr", "fit": 1}, "method": "Our DFT code. r²SCAN+rVV10 with PAW at 480 eV and a dipole correction, on two stoichiometric slabs that meet at one interface, in vacuum. A metal's slab is about 12 Å thick, and another's about 18 to 22 Å, or less in the densest crystals. The learned potential PET-MAD, with D3, thins the strained film, relaxes each slab's far face, and searches the placings of a few stored endings. It moves a magnetic metal, and some other magnets, only as a whole, and those thin as a usual metal does. For up to three pairs of endings, DFT then relaxes up to 6 Å on each side of the interface, with the rest of the film rigid, and the same atoms of each slab alone. The values are those of the pair with the highest work of separation less the cost of its two cuts, which is the potential's less what the bare slabs gain in DFT. Band edges are the unstrained bulk crystals' in HSE06, plus spin–orbit shifts from r²SCAN in VASP where an element is as heavy as Cu (in a magnet, only with Se, Br, Te or I). They are lined up by the atoms' potentials in each slab's middle, and followed to the interface along any field there. Where a metal's carriers enter r²SCAN's own bands, they are read just behind the relaxed atoms. The crystals were relaxed once beforehand in VASP's r²SCAN+rVV10, and PET-MAD ranked their faces.", "check_against_measurements": {"summary": "The barriers were compared with published measurements on 249 pairs, whatever face was measured and with a pair's two barriers related by its measured gap, and were 0.45 eV off for electrons and 0.53 for holes (root mean square), with the largest misses on wide gaps. Their differences between two substrates under one metal beat predicting none, though for electrons only narrowly without the gaps of over 5 eV, but those between two metals on one substrate didn't: they were 0.44 eV off against 0.38, though 70% of those measured at 0.2 eV or more had the right sign. The works were compared with those of 62 pairs, mostly from liquid drops on ceramics or glass and then raised by 28% (the median by which the solid metals' calculated surface energies exceed their liquids' measured surface tensions), and were 0.76 J/m² too high on average, most of all on nitrides, SiC and diamond, and their differences were worse than predicting none (1.04 against 0.54 J/m²). The dipole is unchecked. Where two metals' barriers were calculated to differ by 0.65 eV or more, the measured difference was typically a third of that, so a ranking of metals is the calculation's, and may not hold in real contacts. The 25 electron barriers that were calculated at 0.6 eV or less, with 1.5 eV or more for holes, were 0.5 eV too low on average. About a fifth of the library was added after this comparison: most of its magnets, ordered alloys and semimetals, every crystal of over 24 atoms, and those with Pr, Nd or a noble gas. Eleven electron barriers with those metals, seven of them Cr's, were then 0.77 eV off, or 0.43 without Cr on BN, which was 2.2 eV too low. Three more were stopped unfinished.", "properties": {"electron barrier": {"bar": "missed, with an error in a change of substrate of 0.63 eV, against a bar of 0.40 and 1.31 for predicting no change", "least_change_taken_as_resolved": "0.65 eV"}, "hole barrier": {"bar": "missed, with an error in a change of substrate of 0.80 eV, against a bar of 0.40 and 1.71 for predicting no change", "least_change_taken_as_resolved": "0.8 eV"}}, "failed": {"a barrier's change between two metals on one substrate": "an error of 0.44 eV, against a bar of 0.40 and 0.38 for predicting no change", "work of separation": "an error in a change of 1.04 J/m², against a bar of 0.45 and 0.54 for predicting no change"}}, "known_limit": "Against measurements of liquid metals on crystals with a gap, this method's works of separation did worse than predicting no change. They are those of ideal, clean faces, and can be many times the measured ones, above all on diamond, SiC and nitrides.", "no_result": "The band edges of bulk GeSb₄Te₇ couldn't be calculated, so no DFT was run on the interface. The electrons did not reach self-consistency.", "run_times": ["structure search with the learned potential PET-MAD and D3 (83 atoms): 122 s on 16 vCPUs (AMD EPYC).", "r²SCAN+rVV10 potentials and edges of a bulk crystal in our DFT code (12 atoms): 17 s on 16 vCPUs (AMD EPYC).", "HSE06 band edges of a bulk crystal in our DFT code (12 atoms): 36 s on 16 vCPUs (AMD EPYC).", "a step, with no result: 393 s on 16 vCPUs (AMD EPYC)."]}